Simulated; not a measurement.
{"property": "nucleation of a metal on a surface: a small cluster, flat against heaped", "metal": "Ti", "atoms": 6, "substrate": "monolayer WS₂", "series": ["Ti clusters on monolayer WS₂, by the number of atoms", "Clusters of 6 atoms on monolayer WS₂, by the metal", "Clusters of 6 Ti atoms, by the substrate"], "slab": "It's one free-standing layer. Its cell has 48 atoms.", "method": "Plane-wave PAW DFT, with a dipole correction, a 2×2 k-mesh and 0.03 eV of Gaussian smearing, from which the energies are extrapolated to none. r²SCAN+rVV10 (cutoff 450 eV) chose the structures. PBEsol (420 eV) and rev-vdW-DF2 (420 eV) relaxed those again wherever they give a value, with no wider search. Each of these has its own lattice constant. HSE06+D3(BJ) (420 eV) gives single points on r²SCAN+rVV10's structures. In the DFT code each final energy had a search for lower electronic states with collinear spins, which doesn't try every magnetic order. There is no spin–orbit, zero-point or thermal term, and no vibrations were calculated. The free atom is in each method's lowest state, which needn't be the real atom's.", "search": "The learned potentials PET-MAD-S v1.6.0 and PET-OMat-S v1.0.0 (with D3) and a third one relaxed 490 random, grown and altered starts, and any that split or came within 4.3 Å of its periodic image was dropped. r²SCAN+rVV10 at 450 eV on a 1×1 k-mesh shifted off Γ began to relax 25 of their low structures, and went on with 9, of which 4 had the full settings. A potential also chose some of the relaxations' steps, but every structure here ends on DFT's own forces (at most 0.06 eV/Å, or 0.08 in the other relaxed methods).", "definitions": "A cluster is heaped if an atom sits on top of others, or stands over 1.2 Å above one and clearly further from the slab, so an upright one counts. Any other is called flat, and can be tilted, puckered or even three-dimensional. Either may be a saddle. One under which a bond of the slab has parted counts apart, as reacted. Reactions, alloying and defects weren't searched for. But for their difference, the energies are of the lower of flat and heaped, and a positive binding is a gain.", "known_errors": "This method missed our own marks against measurements. In r²SCAN+rVV10, dimers' binding on metals had a median error of 47% (0.09 eV; always guessing the measured median gives 34%), too strong in 6 of 14, with the right sign in 10 of 11 changes over 0.1 eV. Lone atoms' binding, nearly all on metals, had a median error of 26% (0.53 eV; always guessing the measured median gives 15%), too strong in 21 of 26, with the right sign in 48 of 62 changes over 0.1 eV. Whether the flat cluster of six is the lower gave the observed wetting in 50 of 59 pairs, and wrongly said 'wets' in 9 and 'does not wet' in 0, while guessing that metals alone are wetted gets 50. No nitride, silica or passivated face was among these. A search of twice the effort from another seed, on 25 random pairs of this sort, ended over 0.1 eV lower for 8 of 129 structures and as much higher for 1 (by at most 1.2 eV, or 11% of that one's binding against free atoms). It found 6 forms that the first hadn't, and missed 3. With a denser mesh (and a metal one layer thicker) or a wider sheet, the binding per atom of 12 clusters of four against free atoms moved by at most 0.09 eV (2%). Heaped less flat moved by at most 0.11 eV (10% of its mean size), but for one case whose new search missed the lowest heap, by 2.0 eV.", "doubts": ["Some of these results are doubtful; see the notes after them."], "energies_eV": {"heaped less flat, for the whole cluster (positive if flat is lower)": {"r²SCAN+rVV10": -0.32, "PBEsol": 0.24, "rev-vdW-DF2": 0.01, "HSE06+D3(BJ)": -0.39}, "binding per atom, against lone adatoms": {"r²SCAN+rVV10": 1.42, "HSE06+D3(BJ)": 1.29}, "binding of the last atom, against a lone adatom": {"r²SCAN+rVV10": 1.89}, "energy per atom over the bulk metal": {"r²SCAN+rVV10": 1.6, "PBEsol": 1.52, "rev-vdW-DF2": 1.56}, "binding per atom, against free atoms": {"r²SCAN+rVV10": 3.28, "PBEsol": 4.3, "rev-vdW-DF2": 3.83, "HSE06+D3(BJ)": 3.13}, "binding against two clusters, of 4 and 2 atoms": {"r²SCAN+rVV10": 2.41, "PBEsol": 2.82, "rev-vdW-DF2": 2.56, "HSE06+D3(BJ)": 2.21}, "binding against two clusters, of 3 and 3 atoms": {"r²SCAN+rVV10": 0.8, "PBEsol": 0.48, "rev-vdW-DF2": 0.45}}, "agreement_on_the_sign": {"heaped less flat, for the whole cluster (positive if flat is lower)": "the methods disagree", "binding per atom, against lone adatoms": "all 4 methods agree"}, "reacted_over_the_lowest_intact_in_r²SCAN+rVV10_eV": -5.42, "structures_in_r²SCAN+rVV10": {"surface_cell_ang": [[12.68, 0.0], [6.34, 10.98]], "flat": {"shape": "planar", "raised_atoms": 0, "distances_between_neighbours_ang": [2.63, 2.67, 2.67, 2.68, 2.7, 2.71, 3.37, 3.37], "each_atom's_nearest_in_the_slab_ang": ["S 2.28, S 2.28, S 2.47", "S 2.26, S 2.29, S 2.55", "S 2.26, S 2.27, S 2.55", "S 2.26, S 2.29, S 2.55", "S 2.27, S 2.27, S 2.60", "S 2.26, S 2.27, S 2.55"], "heights_over_the_clean_slab's_highest_atom_but_H_ang": [1.52, 1.48, 1.5, 1.48, 1.52, 1.5], "largest_move_of_a_slab_atom_but_H_ang": 0.2, "bader_charge_e": 5.2, "atoms'_Hirshfeld_moments_muB": [0.0, 0.0, 0.0, 0.0, 0.0, 0.0], "moment_of_the_cell_muB": 0.0, "highest_filled_and_lowest_empty_level_on_the_mesh_from_the_vacuum_eV": [-3.66, -3.12], "binding_within_the_cluster_lifted_off_and_frozen_eV": 8.44, "binding_of_that_frozen_cluster_to_the_slab_eV": 10.91, "distance_to_its_periodic_image_ang": 6.0, "atoms_from_its_middle_ang": ["Ti 0.99 -0.57 0.02", "Ti -2.36 -0.19 -0.02", "Ti 2.38 -2.89 0.00", "Ti -1.02 2.14 -0.02", "Ti -3.69 2.13 0.02", "Ti 3.70 -0.61 0.00"], "nearest_slab_atoms_ang": ["S 4.08 -2.36 -1.38", "S -0.72 0.42 -1.46", "S 2.36 0.61 -1.37", "S 0.65 -2.35 -1.37", "S -2.39 3.36 -1.38", "S -4.11 0.39 -1.38", "S 5.48 0.43 -1.49", "S 2.37 -4.96 -1.49", "S -2.41 -2.26 -1.51", "S 0.75 3.22 -1.51", "S -5.53 3.19 -1.47", "W -2.42 -0.41 -3.10", "W -0.85 2.30 -3.10", "W 3.88 -0.48 -3.09", "W 2.36 -3.12 -3.09", "W -3.93 2.27 -3.07", "W 0.85 -0.49 -3.13"]}, "heaped": {"shape": "three-dimensional", "raised_atoms": 1, "distances_between_neighbours_ang": [2.46, 2.67, 2.68, 2.74, 2.75, 2.79, 2.79, 2.93, 2.93, 3.04, 3.55, 3.56], "each_atom's_nearest_in_the_slab_ang": ["S 3.53", "S 2.30, S 2.36, S 2.36", "S 2.28, S 2.31, S 2.54", "S 2.33, S 2.34", "S 2.28, S 2.31, S 2.54", "S 2.33, S 2.34"], "heights_over_the_clean_slab's_highest_atom_but_H_ang": [3.51, 1.44, 1.55, 1.62, 1.55, 1.62], "largest_move_of_a_slab_atom_but_H_ang": 0.22, "bader_charge_e": 4.02, "atoms'_Hirshfeld_moments_muB": [1.7, 0.5, 0.0, -0.9, 0.0, -0.9], "moment_of_the_cell_muB": 0.0, "highest_filled_and_lowest_empty_level_on_the_mesh_from_the_vacuum_eV": [-3.34, -3.05], "binding_within_the_cluster_lifted_off_and_frozen_eV": 11.42, "binding_of_that_frozen_cluster_to_the_slab_eV": 8.25, "distance_to_its_periodic_image_ang": 7.1, "atoms_from_its_middle_ang": ["Ti 0.00 -0.22 1.62", "Ti 0.00 1.11 -0.44", "Ti 1.52 -1.40 -0.33", "Ti 2.78 0.96 -0.26", "Ti -1.52 -1.40 -0.33", "Ti -2.78 0.96 -0.26"], "nearest_slab_atoms_ang": ["S 0.00 -0.69 -1.87", "S -3.26 -0.79 -1.71", "S 3.27 -0.79 -1.71", "S -1.56 2.16 -1.86", "S 1.56 2.16 -1.85", "S -1.58 -3.42 -1.87", "S 1.58 -3.41 -1.87", "S -4.71 2.04 -1.81", "S 4.71 2.04 -1.81", "W 0.00 1.13 -3.53", "W -1.62 -1.57 -3.49", "W 1.62 -1.57 -3.49", "W -3.13 1.10 -3.43", "W 3.13 1.10 -3.43"]}, "reacted": {"shape": "three-dimensional", "distances_between_neighbours_ang": [2.46, 2.48, 2.54, 2.74, 2.74, 2.92, 2.93, 3.31], "each_atom's_nearest_in_the_slab_ang": ["S 2.36, S 2.46, S 2.57, S 2.59", "S 2.46, S 2.47, W 2.60", "S 2.54, S 2.64, S 2.65, W 2.67, W 2.83", "S 2.34, S 2.34, S 2.34, S 2.47", "S 2.28, S 2.42, S 2.55", "S 2.34, S 2.37, S 2.41"], "heights_over_the_clean_slab's_highest_atom_but_H_ang": [1.53, 0.35, 0.33, 1.4, 1.52, 1.34], "slab_bonds_parted": {"S–W": 6}, "largest_move_of_a_slab_atom_but_H_ang": 3.85, "bader_charge_e": 6.67, "atoms'_Hirshfeld_moments_muB": [0.4, 0.6, 0.0, -1.0, 0.8, 0.9], "moment_of_the_cell_muB": 2.0, "highest_filled_and_lowest_empty_level_on_the_mesh_from_the_vacuum_eV": [-4.08, -3.61], "distance_to_its_periodic_image_ang": 6.5, "atoms_from_its_middle_ang": ["Ti -1.17 -0.12 0.45", "Ti 1.01 0.47 -0.73", "Ti 2.51 -2.05 -0.75", "Ti -2.77 2.32 0.32", "Ti -0.03 2.38 0.44", "Ti 0.45 -3.00 0.26"], "nearest_slab_atoms_ang": ["S -1.30 3.46 -1.11", "S 1.14 -1.00 1.25", "S -1.53 1.60 2.17", "S -2.86 0.46 -1.09", "S -1.28 -2.15 -1.12", "S 0.35 -4.94 -1.18", "S 3.43 0.40 -1.20", "S -4.47 3.30 -1.18", "S 4.98 -2.20 -1.28", "S 1.82 3.19 -1.11", "W 1.95 -0.42 -2.99", "W 3.51 -3.12 -2.98", "W 0.27 2.33 -2.75", "S 3.43 -4.81 -1.26", "W 0.43 -3.05 -2.71", "W -1.14 -0.28 -2.68", "W -2.85 2.36 -2.73"]}}, "states_in_HSE06+D3(BJ)": {"flat": {"moment_of_the_cell_muB": 0.0, "highest_filled_and_lowest_empty_level_on_the_mesh_from_the_vacuum_eV": [-3.73, -2.94]}, "heaped": {"moment_of_the_cell_muB": 4.0, "highest_filled_and_lowest_empty_level_on_the_mesh_from_the_vacuum_eV": [-3.52, -2.92]}, "clean slab": {"band_edges_from_the_vacuum_on_a_3x3_mesh_through_Gamma_eV": [-6.12, -3.79]}, "D3's_part_of_heaped_less_flat_which_can_jump_with_coordination_eV": 0.27}, "lone_adatom": {"binding_against_the_free_atom_eV": {"r²SCAN+rVV10": 1.86, "HSE06+D3(BJ)": 1.84}, "in_r²SCAN+rVV10": {"each_atom's_nearest_in_the_slab_ang": ["S 2.37, S 2.43, S 2.43"], "heights_over_the_clean_slab's_highest_atom_but_H_ang": [1.54], "largest_move_of_a_slab_atom_but_H_ang": 0.13, "bader_charge_e": 1.02, "atoms'_Hirshfeld_moments_muB": [2.4], "moment_of_the_cell_muB": 4.0, "highest_filled_and_lowest_empty_level_on_the_mesh_from_the_vacuum_eV": [-3.65, -3.34]}}, "free_atom's_unpaired_electrons": {"r²SCAN+rVV10": 4.0, "PBEsol": 4.0, "rev-vdW-DF2": 3.5, "HSE06+D3(BJ)": 2.0}, "bulk_metal_cohesive_energy_eV": {"r²SCAN+rVV10": 4.87, "PBEsol": 5.82, "rev-vdW-DF2": 5.38}, "clean_slab_in_r²SCAN+rVV10": {"band_edges_from_the_vacuum_on_a_3x3_mesh_through_Gamma_eV": [-5.95, -3.98]}, "other_runs": "Those of the lone adatom, the clean slab and the other references are in this pair's record of two atoms, and each smaller cluster's in its own.", "notes_on_the_results": {"doubts": ["The lone adatom is only metastable. A separate search found one that stretches or opens a bond of the surface, and is more strongly bound by 0.81 eV in r²SCAN+rVV10 (30% of its binding).", "With 2, 3, 5 and 6 Ti a reacted structure lies lower in r²SCAN+rVV10, so the intact ones that the energies use are only metastable.", "The program questioned the state or energy of the heaped cluster in HSE06+D3(BJ) (lost_charge_order, unconfirmed_state)."]}, "run_times": ["relaxations with a learned potential, and not DFT, 5 runs (54 atoms): 1 to 22 s each on one shared H100.", "search for a cluster's structures on the learned potential PET-MAD-S v1.6.0 (54 atoms): 217 s on 8 vCPUs (AMD EPYC).", "search for a cluster's structures on the learned potential PET-OMat-S v1.0.0 (54 atoms): 180 s on 8 vCPUs (AMD EPYC).", "r²SCAN+rVV10 points of a first look at a cluster, in the DFT code, 12 runs (54 atoms): 109 to 375 s each on 8 vCPUs (AMD EPYC, AMD EPYC 9755, Intel Xeon).", "r²SCAN+rVV10 points of a first look at a cluster (first steps chosen on PET-MAD-S v1.6.0, corrected to them), in the DFT code, 7 runs (54 atoms): 105 to 386 s each on 8 vCPUs (AMD EPYC, Intel Xeon).", "r²SCAN+rVV10 points of a first look at a cluster (first steps chosen on PET-OMat-S v1.0.0, corrected to them), in the DFT code, 6 runs (54 atoms): 127 to 419 s each on 8 vCPUs (AMD EPYC, Intel Xeon).", "r²SCAN+rVV10 points that relax a cluster (first steps chosen on PET-MAD-S v1.6.0, corrected to them), in the DFT code, 2 runs (54 atoms): 158 to 552 s each on 8 vCPUs (Intel Xeon).", "r²SCAN+rVV10 points that relax a cluster, in the DFT code, 4 runs (54 atoms): 136 to 286 s each on 8 vCPUs (AMD EPYC, Intel Xeon).", "r²SCAN+rVV10 points that relax a cluster (first steps chosen on PET-OMat-S v1.0.0, corrected to them), in the DFT code, 3 runs (54 atoms): 124 to 282 s each on 8 vCPUs (AMD EPYC).", "r²SCAN+rVV10 points that relax a cluster, with the search for lower states (first steps chosen on PET-MAD-S v1.6.0, corrected to them), in the DFT code (54 atoms): 993 s on 16 vCPUs (Intel Xeon).", "r²SCAN+rVV10 points that relax a cluster, with the search for lower states (first steps chosen on PET-OMat-S v1.0.0, corrected to them), in the DFT code (54 atoms): 455 s on 16 vCPUs (AMD EPYC).", "r²SCAN+rVV10 points that relax a cluster, with the search for lower states, in the DFT code, 2 runs (54 atoms): 1,718 to 2,944 s each on 16 vCPUs (Intel Xeon).", "PBEsol points that relax a cluster, with the search for lower states (first steps chosen on PET-OMat-S v1.0.0, corrected to them), in the DFT code (54 atoms): 107 s on 16 vCPUs (AMD EPYC).", "rev-vdW-DF2 points that relax a cluster, with the search for lower states (first steps chosen on PET-OMat-S v1.0.0, corrected to them), in the DFT code (54 atoms): 381 s on 16 vCPUs (Intel Xeon).", "HSE06+D3(BJ) single point of a cluster on its slab, with the search for lower states, in the DFT code, 2 runs (54 atoms): 6,039 to 9,438 s each on 32 vCPUs (AMD EPYC 9755, Intel Xeon).", "r²SCAN+rVV10 single points of a cluster lifted off its slab, with the search for lower states, in the DFT code, 2 runs (6 atoms): 1,483 to 1,545 s each on 8 vCPUs (AMD EPYC 9755).", "PBEsol points that relax a cluster, with the search for lower states, in the DFT code (54 atoms): 360 s on 16 vCPUs (AMD EPYC).", "rev-vdW-DF2 points that relax a cluster, with the search for lower states, in the DFT code (54 atoms): 572 s on 16 vCPUs (Intel Xeon)."]}